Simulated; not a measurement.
{"material": "amorphous Si₈₃Ta₁₇ oxynitride with 5% N", "family": "silicate, aluminate and oxynitride glasses", "design": {"Al": 0, "Mg": 0, "Sr": 0, "La": 0, "Y": 0, "Sc": 0, "Ta": 17, "Ti": 0, "nitrogen": 5}, "nominal_atomic_percent": {"Si": 27.36, "Ta": 5.6, "O": 63.69, "N": 3.35}, "method": "One small cell of this glass, which a learned potential quenched from the melt. r²SCAN in the DFT code relaxed the atoms without spin, in a cell whose volume the potential had set, and HSE06 was run on the result. A gap lies between a cell's highest filled and lowest empty levels at Γ, so tail and defect states count. The formation energy is from the elements' crystals and O₂ and N₂ molecules, with no correction. The quench is many orders of magnitude faster than any real melt's, and the glass has no hydrogen or pores, so a deposited film may be denser or lighter. This composition may crystallise, unmix or lose nitrogen when it is really melted.", "check_against_measurements": "None of these values has been checked against measurements.", "atoms_in_the_cell": {"N": 3, "O": 52, "Si": 22, "Ta": 5}, "shows_crystalline_order": false, "formation_energy_ev_per_atom": -2.792, "r2scan_gap_ev": 3.074, "hse06_gap_ev": 4.204, "relaxation": {"converged": true, "steps": 9, "energy_change_ev": -0.197, "largest_force_left_ev_per_angstrom": 0.033}, "structure_from_the_learned_potential": {"cubic_cell_side_angstrom": 10.79, "positions_angstrom": {"N": [[3.94, 1.084, 1.709], [8.636, 0.999, 5.072], [3.153, 1.114, 10.112]], "O": [[0.228, 7.191, 1.169], [7.582, 8.079, 1.69], [5.76, 5.253, 8.412], [0.847, 7.365, 9.303], [5.865, 9.118, 10.401], [3.471, 5.006, 2.937], [0.433, 0.781, 5.785], [9.973, 9.386, 1.731], [2.684, 7.061, 0.429], [5.94, 4.702, 3.701], [8.363, 5.444, 7.847], [2.9, 8.509, 8.081], [2.804, 5.026, 7.689], [0.098, 4.545, 7.145], [1.409, 3.399, 2.878], [7.734, 10.378, 2.791], [9.674, 4.008, 9.486], [10.474, 3.067, 1.001], [7.018, 0.007, 8.635], [6.46, 6.322, 5.492], [4.729, 10.553, 7.461], [4.671, 8.244, 6.18], [7.505, 3.67, 5.361], [3.054, 2.496, 7.771], [6.896, 9.087, 5.329], [5.696, 1.128, 3.848], [1.278, 1.064, 1.395], [4.624, 8.16, 1.748], [6.636, 1.346, 6.413], [2.155, 8.226, 2.866], [0.458, 9.157, 7.268], [1.984, 4.588, 5.207], [3.591, 2.678, 4.054], [4.261, 3.797, 10.06], [10.407, 1.597, 3.298], [1.318, 6.8, 6.708], [1.392, 0.525, 8.152], [5.146, 3.166, 1.904], [8.198, 10.158, 0.138], [10.231, 6.985, 3.899], [8.89, 2.817, 7.295], [5.543, 5.749, 1.288], [7.138, 6.682, 10.041], [5.079, 4.083, 6.22], [2.6, 9.648, 0.748], [5.452, 2.15, 8.617], [1.033, 5.072, 10.611], [10.537, 9.805, 4.118], [6.855, 7.607, 7.634], [2.619, 10.092, 6.068], [1.077, 2.679, 9.572], [6.243, 1.012, 0.107]], "Si": [[8.412, 9.5, 1.579], [2.656, 0.45, 0.838], [2.567, 3.957, 3.832], [2.154, 1.727, 8.871], [7.06, 6.213, 8.485], [4.558, 1.927, 2.982], [0.184, 3.723, 10.388], [5.899, 0.829, 7.796], [8.003, 2.292, 6.058], [10.24, 0.537, 4.513], [5.003, 4.764, 2.422], [1.361, 7.931, 7.871], [6.803, 10.434, 10.199], [1.532, 5.197, 6.666], [9.468, 4.242, 7.903], [6.236, 7.787, 6.152], [0.501, 2.27, 2.149], [1.191, 10.534, 6.765], [3.029, 8.26, 1.486], [6.238, 4.714, 5.272], [1.159, 6.68, 10.769], [3.761, 9.338, 6.965]], "Ta": [[4.343, 3.967, 8.035], [7.085, 10.779, 4.473], [6.134, 7.502, 0.682], [0.199, 8.216, 2.912], [4.705, 2.113, 10.782]]}}, "structure_relaxed_by_dft": {"cubic_cell_side_angstrom": 10.79, "positions_angstrom": {"N": [[3.923, 1.096, 1.71], [8.639, 1.01, 5.066], [3.137, 1.111, 10.144]], "O": [[0.276, 7.205, 1.179], [7.578, 8.078, 1.647], [5.731, 5.272, 8.35], [0.865, 7.345, 9.287], [5.916, 9.103, 10.376], [3.502, 5.02, 2.963], [0.399, 0.804, 5.844], [9.959, 9.377, 1.744], [2.72, 7.059, 0.4], [5.97, 4.651, 3.704], [8.338, 5.422, 7.835], [2.899, 8.525, 8.064], [2.786, 5.009, 7.672], [0.091, 4.552, 7.149], [1.453, 3.42, 2.838], [7.723, 10.311, 2.837], [9.673, 4.038, 9.496], [10.477, 3.077, 1.005], [7.012, 0.018, 8.625], [6.411, 6.312, 5.507], [4.727, 10.556, 7.446], [4.654, 8.255, 6.164], [7.501, 3.68, 5.421], [3.042, 2.482, 7.77], [6.886, 9.102, 5.339], [5.685, 1.125, 3.841], [1.26, 1.056, 1.431], [4.647, 8.176, 1.697], [6.645, 1.335, 6.415], [2.219, 8.105, 2.893], [0.464, 9.145, 7.25], [1.969, 4.596, 5.194], [3.595, 2.681, 4.064], [4.203, 3.788, 10.025], [10.44, 1.649, 3.345], [1.325, 6.807, 6.686], [1.4, 0.488, 8.193], [5.139, 3.158, 1.905], [8.192, 10.221, 0.165], [10.284, 7.023, 3.876], [8.908, 2.8, 7.315], [5.592, 5.736, 1.32], [7.108, 6.664, 10.009], [5.046, 4.05, 6.197], [2.554, 9.626, 0.817], [5.433, 2.165, 8.6], [1.048, 5.077, 10.608], [10.596, 9.828, 4.125], [6.848, 7.62, 7.62], [2.604, 10.117, 6.062], [1.078, 2.691, 9.565], [6.183, 0.992, 0.066]], "Si": [[8.427, 9.493, 1.574], [2.637, 0.431, 0.869], [2.584, 3.97, 3.833], [2.154, 1.722, 8.87], [7.039, 6.213, 8.454], [4.541, 1.932, 2.985], [0.188, 3.738, 10.396], [5.886, 0.832, 7.796], [8.01, 2.29, 6.08], [10.273, 0.549, 4.522], [5.02, 4.76, 2.434], [1.368, 7.929, 7.867], [6.804, 10.444, 10.184], [1.511, 5.205, 6.65], [9.466, 4.242, 7.912], [6.215, 7.796, 6.142], [0.515, 2.296, 2.155], [1.181, 10.534, 6.785], [3.042, 8.224, 1.501], [6.224, 4.699, 5.281], [1.18, 6.687, 10.766], [3.742, 9.353, 6.943]], "Ta": [[4.319, 3.958, 8.02], [7.073, 0.002, 4.481], [6.137, 7.493, 0.656], [0.26, 8.229, 2.904], [4.67, 2.127, 0.002]]}}, "run_times": ["a learned potential's quench at 7 K/ps in LAMMPS, 4 melts to a run, 4 runs (400 to 401 atoms): 3,782 to 4,994 s each on 4 vCPUs (AMD EPYC).", "a learned potential's quench of 6 small cells in LAMMPS (82 atoms): 264 s on 4 vCPUs (AMD EPYC).", "r²SCAN relaxation, 6 runs (79 to 82 atoms): 43 to 122 s each on 16 vCPUs (AMD EPYC, Intel Xeon).", "r²SCAN single point, 6 runs (79 to 82 atoms): 6 to 11 s each on 16 vCPUs (AMD EPYC).", "HSE06 single point, 6 runs (79 to 82 atoms): 15 to 27 s each on 16 vCPUs (AMD EPYC)."]}